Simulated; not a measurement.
{"material": "Fm-3m NiO(100) on Pnnm RuP₂(101)", "family": "junctions of semiconductors and insulators", "design": {"substrate": "RuP2", "film": "NiO", "fit": 1}, "method": "One abrupt interface between two stoichiometric slabs in vacuum, at 0 K, with the film strained to the substrate. Indices are on the axes of each space group's standard setting. Each crystal was relaxed beforehand in r²SCAN+rVV10 in VASP. The learned potential PET-MAD ranked its faces and endings, and with D3 chose the arrangement, and but for magnetic metals and some other magnets set the film's thinning and inner displacements and each slab's far face, which DFT holds as they are. r²SCAN+rVV10 in our DFT code (PAW, 480 eV, dipole correction) relaxed up to 6 Å on each side of the interface, and the same atoms of each slab alone, for up to three pairs of endings. The values are those of the pair with the highest work of separation less the cost of its two cuts, which is the potential's less what the bare slabs gain in DFT. Band edges are those of the unstrained bulk crystals in HSE06, plus any spin–orbit shift from r²SCAN in VASP, lined up by the atoms' potentials in each slab's middle, and followed to the interface along any field there.", "check_against_measurements": {"summary": "The valence offsets were compared with published measurements on 103 pairs, whatever face was measured, and the conduction offsets on 40, many of them derived from measured gaps. They were 0.91 and 0.93 eV off (root mean square). Half of the valence offsets were within 0.38 eV, but 19 missed by over 1 eV, and the worst by 3.9 eV. Sorted afterwards, those with a face that is said to be made neutral by a partly filled plane, or with a warning of a field, did no better than predicting no change, and those with a gap of over 6 eV were about 1.2 eV off. The work and the dipole are unchecked. About a fifth of the library was added after this comparison: most of its magnets, ordered alloys and semimetals, every crystal of over 24 atoms, and those with Pr, Nd or a noble gas.", "properties": {"valence offset": {"bar": "missed, with a mean error in a change of 0.92 eV, against a bar of 0.35 and 1.76 for predicting no change", "least_change_taken_as_resolved": "0.95 eV"}, "conduction offset": {"bar": "missed, with a mean error in a change of 0.70 eV, against a bar of 0.35 and 1.42 for predicting no change", "least_change_taken_as_resolved": "0.95 eV"}}}, "known_limit": "Our DFT code often warns that a k-mesh, which is shifted off Γ, lacks the crystal's symmetry. For 107 bulk crystals with that warning, the HSE06 gaps were within 0.1 eV of VASP's. Its effect on the slabs is untested.", "warnings": ["HSE06 can miss a magnet's gap by over 1 eV. It makes those of iron(III)'s and chromium(III)'s oxides too wide, and those of manganese(II)'s compounds too narrow.", "Nothing tests how far the two crystals would react in time, or whether this interface could be grown. Other faces, endings or oxygen contents can give very different values."], "caution": "Some of these results are doubtful; see the notes after them.", "substrate": {"formula": "RuP2", "space_group": "Pnnm", "lattice_lengths_A": [5.105, 5.891, 2.889], "face": "(101)", "cells_in_the_ending": 1, "outer_planes_before_relaxing": "P₂, Ru₂ at 0.4 Å, P₂ at 0.8 Å, P₂ at 2.5 Å", "on_the_relaxed_bare_face": "each element's outermost atom lies at a depth of 0.0 Å for P and 0.4 Å for Ru", "hse06_gap_eV": 1.05, "r2scan_rvv10_gap_without_spin_orbit_coupling_eV": 0.61, "spin_orbit_coupling_included": true, "bare_ionisation_energy_eV": 5.53, "bare_electron_affinity_eV": 4.48}, "film": {"formula": "NiO", "space_group": "Fm-3m", "lattice_lengths_A": [4.149, 4.149, 4.149], "face": "(100)", "cells_in_the_ending": 1, "outer_planes_before_relaxing": "Ni₂O₂, Ni₂O₂ at 2.1 Å", "on_the_relaxed_bare_face": "each element's outermost atom lies at a depth of 0.0 Å for O and 0.0 Å for Ni", "space_group_note": "The group is that without the spins. The cell was relaxed in a magnetic order of lower symmetry.", "note": "The lattice lengths are the unstrained crystal's, and the bare levels the strained film's.", "hse06_gap_eV": 4.63, "r2scan_rvv10_gap_without_spin_orbit_coupling_eV": 2.4, "spin_orbit_coupling_included": false, "bare_ionisation_energy_eV": 6.06, "bare_electron_affinity_eV": 1.44}, "fit": "2 cells of NiO(100) on 1 of RuP₂(101), with [01-1] along [10-1], in 34.6 Å² and 126 atoms; the film is strained by +0.3% and +0.1% in the plane and +0.1% along its normal", "values": {"valence_offset_eV": -1.31, "conduction_offset_eV": 2.28, "work_of_separation_J_per_m2": 1.37, "shortest_distance_across_A": 2.39, "interface_dipole_eV": -0.77, "alignment": "straddling (type I), with the lower conduction edge in RuP₂ and the higher valence edge in RuP₂"}, "standard_errors": {}, "definitions": {"valence_offset_eV": "The film's valence edge less the substrate's.", "conduction_offset_eV": "The film's conduction edge less the substrate's.", "work_of_separation_J_per_m2": "The energy to part the interface into two relaxed slabs, with the film still strained.", "shortest_distance_across_A": "The shortest distance between an atom of the substrate and one of the film.", "interface_dipole_eV": "How far joining raises the film's levels against the substrate's, from where a common vacuum level puts them."}, "search": ["the learned potential PET-MAD, with D3's dispersion, relaxed 32 placings, and has a work of separation of 1.07 J/m² for this one", "RuP₂ ends, before relaxing and in one cell of its face, in P₂, Ru₂ at 0.4 Å, P₂ at 0.8 Å, P₂ at 2.5 Å", "NiO ends, before relaxing and in one cell of its face, in Ni₂O₂, Ni₂O₂ at 2.1 Å", "the potential has no spin, and was given Mg in place of Ni"], "other_endings": [], "bonding": "shortest distance across 2.39 Å (Ni–P, the film's atom first); contacts within 1.17 times their covalent radii and 0.7 Å of both atoms' shortest: Ni–P 5.8 per nm² at 2.39 Å", "magnetism": ["bulk NiO is antiferromagnetic, with 1.6 µB on Ni, which came lowest from 3 collinear starts in VASP's r²SCAN before it was relaxed, by 170 meV for each magnetic atom; longer and non-collinear orders weren't tried, and the real crystal's may differ", "in our DFT code's spheres, which differ from VASP's, its magnetic atoms nearest the interface have 1.4 to 1.5 µB on Ni, against 1.6 µB on Ni at the bare face; inside the slab they have 1.6 µB on Ni", "NiO's cells are counted as magnetic ones, and its slab's moments needn't cancel", "with spins started as in the bulk, the joined cell has 0.0 µB, and its parts 0.0"], "moments_of_the_structures_atoms_bohr_magnetons": [0.0, -0.0, 0.0, -0.0, 0.0, -0.0, 0.0, -0.0, -0.0, 0.0, 0.0, -0.0, -0.0, 0.0, 0.0, -0.0, -0.0, 0.0, 0.0, -0.0, 0.0, -0.0, -0.0, 0.0, -0.0, 0.0, 0.0, -0.0, 0.0, -0.0, -0.0, 0.0, 0.0, -0.0, -0.0, 0.0, 0.0, -0.0, 0.0, -0.0, -0.0, 0.0, -0.01, 0.01, 0.02, -0.02, -0.0, 0.0, 0.0, -0.0, 0.07, -0.07, -0.12, 0.12, 1.57, 0.06, -1.57, -0.06, 1.58, -0.03, -1.58, 0.03, 1.57, 0.0, -1.57, -0.0, 1.57, -0.0, -1.57, 0.0, 1.57, -0.0, -1.57, 0.0, 1.57, 0.0, -1.57, -0.0, 1.56, 0.0, -1.56, 0.01, 1.57, 0.03, -1.53, -0.03, 1.54, -0.01, -1.54, 0.03, 1.57, 0.06, -1.57, -0.06, 1.58, -0.03, -1.58, 0.03, 1.57, 0.0, -1.57, -0.0, 1.57, -0.0, -1.57, 0.0, 1.57, -0.0, -1.57, 0.0, 1.57, -0.0, -1.57, 0.0, 1.57, -0.01, -1.57, -0.0, 1.53, -0.01, -1.57, 0.01, 1.4, -0.03, -1.4, 0.01], "structure": {"cell_A": [[5.865, 0.0, 0.0], [0.0, 5.891, 0.0], [0.0, 0.0, 53.76]], "symbols": "P P Ru Ru P P P P Ru Ru P P P P Ru Ru P P P P Ru Ru P P P P Ru Ru P P P P Ru Ru P P P P Ru Ru P P P P Ru Ru P P P P Ru Ru P P Ni O Ni O Ni O Ni O Ni O Ni O Ni O Ni O Ni O Ni O Ni O Ni O Ni O Ni O Ni O Ni O Ni O Ni O Ni O Ni O Ni O Ni O Ni O Ni O Ni O Ni O Ni O Ni O Ni O Ni O Ni O Ni O Ni O Ni O Ni O Ni O", "substrate_atoms": 54, "positions_from_the_learned_potential_A": [[4.82, 3.72, 7.06], [1.89, 5.12, 7.06], [5.6, 5.83, 7.47], [2.66, 3.01, 7.47], [0.47, 2.19, 7.57], [3.4, 0.76, 7.57], [3.39, 3.68, 9.47], [0.46, 5.16, 9.47], [4.11, 0.01, 9.89], [1.17, 2.94, 9.89], [4.84, 2.2, 10.27], [1.91, 0.75, 10.26], [1.95, 3.69, 11.96], [4.88, 5.15, 11.96], [2.67, 0.0, 12.37], [5.6, 2.95, 12.37], [3.39, 2.2, 12.78], [0.46, 0.74, 12.78], [0.53, 3.69, 14.48], [3.46, 5.15, 14.48], [1.25, 0.0, 14.88], [4.18, 2.95, 14.88], [1.97, 2.2, 15.29], [4.9, 0.74, 15.29], [4.97, 3.69, 16.99], [2.04, 5.15, 16.99], [5.69, 0.0, 17.4], [2.76, 2.95, 17.4], [0.55, 2.2, 17.81], [3.48, 0.74, 17.81], [3.55, 3.69, 19.51], [0.62, 5.15, 19.51], [4.27, 0.0, 19.91], [1.34, 2.95, 19.91], [4.99, 2.2, 20.32], [2.06, 0.74, 20.32], [2.13, 3.69, 22.02], [5.06, 5.15, 22.02], [2.85, 0.0, 22.43], [5.78, 2.95, 22.43], [3.57, 2.2, 22.84], [0.63, 0.74, 22.84], [0.66, 3.72, 24.51], [3.59, 5.12, 24.51], [1.4, 5.85, 24.93], [4.33, 2.98, 24.94], [2.07, 2.24, 25.38], [5.0, 0.7, 25.38], [5.23, 3.7, 27.07], [2.29, 5.13, 27.07], [0.13, 0.02, 27.46], [3.06, 2.92, 27.46], [0.89, 2.19, 27.41], [3.82, 0.75, 27.41], [1.71, 4.42, 46.69], [3.17, 0.0, 46.7], [4.64, 4.42, 46.69], [0.24, 0.0, 46.7], [3.17, 0.0, 44.59], [4.64, 4.42, 44.57], [0.24, 0.0, 44.59], [1.7, 4.42, 44.57], [4.64, 4.42, 42.49], [0.24, 0.0, 42.48], [1.71, 4.42, 42.49], [3.17, 0.0, 42.47], [0.24, 0.0, 40.38], [1.71, 4.42, 40.38], [3.17, 0.0, 40.38], [4.64, 4.42, 40.38], [1.71, 4.42, 38.31], [3.18, 0.0, 38.31], [4.65, 4.42, 38.31], [0.25, 0.0, 38.31], [3.18, 0.0, 36.23], [4.65, 4.42, 36.23], [0.25, 0.0, 36.23], [1.72, 4.42, 36.23], [4.65, 4.42, 34.12], [0.25, 0.0, 34.14], [1.72, 4.42, 34.12], [3.18, 0.0, 34.15], [0.25, 5.88, 32.02], [1.71, 4.42, 32.04], [3.18, 5.89, 32.02], [4.65, 4.42, 32.04], [1.71, 4.42, 29.85], [3.18, 0.0, 30.0], [4.64, 4.42, 29.86], [0.25, 5.88, 29.89], [1.71, 1.47, 46.69], [3.17, 2.95, 46.7], [4.64, 1.47, 46.69], [0.24, 2.95, 46.7], [3.17, 2.95, 44.59], [4.64, 1.47, 44.57], [0.24, 2.95, 44.59], [1.7, 1.47, 44.57], [4.64, 1.47, 42.49], [0.24, 2.95, 42.48], [1.71, 1.47, 42.49], [3.17, 2.95, 42.47], [0.24, 2.95, 40.38], [1.71, 1.47, 40.38], [3.17, 2.95, 40.38], [4.64, 1.47, 40.38], [1.71, 1.47, 38.31], [3.18, 2.95, 38.31], [4.65, 1.47, 38.31], [0.25, 2.95, 38.31], [3.18, 2.95, 36.23], [4.65, 1.47, 36.23], [0.25, 2.95, 36.23], [1.72, 1.47, 36.23], [4.65, 1.47, 34.12], [0.25, 2.95, 34.15], [1.72, 1.47, 34.12], [3.18, 2.95, 34.14], [0.25, 2.95, 32.03], [1.72, 1.47, 32.04], [3.18, 2.95, 32.02], [4.65, 1.47, 32.04], [1.72, 1.47, 29.9], [3.18, 2.96, 29.88], [4.66, 1.48, 29.9], [0.24, 2.94, 30.0]], "relaxed_positions_A": [[4.82, 3.72, 7.06], [1.89, 5.12, 7.06], [5.6, 5.83, 7.47], [2.66, 3.01, 7.47], [0.47, 2.19, 7.57], [3.4, 0.76, 7.57], [3.39, 3.68, 9.47], [0.46, 5.16, 9.47], [4.11, 0.01, 9.89], [1.17, 2.94, 9.89], [4.84, 2.2, 10.27], [1.91, 0.75, 10.26], [1.95, 3.69, 11.96], [4.88, 5.15, 11.96], [2.67, 0.0, 12.37], [5.6, 2.95, 12.37], [3.39, 2.2, 12.78], [0.46, 0.74, 12.78], [0.53, 3.69, 14.48], [3.46, 5.15, 14.48], [1.25, 0.0, 14.88], [4.18, 2.95, 14.88], [1.97, 2.2, 15.29], [4.9, 0.74, 15.29], [4.97, 3.69, 16.99], [2.04, 5.15, 16.99], [5.69, 0.0, 17.4], [2.76, 2.95, 17.4], [0.55, 2.2, 17.81], [3.48, 0.74, 17.81], [3.55, 3.69, 19.51], [0.62, 5.15, 19.51], [4.27, 0.0, 19.91], [1.34, 2.95, 19.91], [4.99, 2.2, 20.32], [2.06, 0.74, 20.32], [2.13, 3.69, 22.02], [5.06, 5.15, 22.02], [2.85, 0.0, 22.43], [5.78, 2.95, 22.43], [3.57, 2.2, 22.84], [0.63, 0.74, 22.84], [0.72, 3.7, 24.52], [3.65, 5.14, 24.52], [1.46, 5.87, 24.94], [4.39, 2.96, 24.94], [2.17, 2.21, 25.35], [5.1, 0.73, 25.35], [5.15, 3.71, 27.12], [2.22, 5.13, 27.12], [0.04, 0.03, 27.39], [2.98, 2.92, 27.39], [0.8, 2.17, 27.66], [3.74, 0.78, 27.66], [1.61, 4.42, 46.57], [3.08, 0.0, 46.59], [4.55, 4.42, 46.57], [0.15, 0.0, 46.59], [3.08, 0.0, 44.48], [4.55, 4.42, 44.46], [0.15, 0.0, 44.48], [1.61, 4.42, 44.46], [4.55, 4.42, 42.38], [0.15, 0.0, 42.36], [1.62, 4.42, 42.38], [3.08, 0.0, 42.36], [0.15, 0.0, 40.27], [1.62, 4.42, 40.27], [3.08, 0.0, 40.27], [4.55, 4.42, 40.27], [1.62, 4.42, 38.19], [3.09, 0.0, 38.19], [4.55, 4.42, 38.19], [0.16, 0.0, 38.19], [3.09, 0.0, 36.11], [4.56, 4.42, 36.11], [0.16, 0.0, 36.11], [1.63, 4.42, 36.11], [4.56, 4.42, 34.04], [0.17, -0.0, 34.04], [1.63, 4.42, 34.04], [3.1, -0.0, 34.05], [0.16, 5.89, 31.96], [1.62, 4.42, 31.95], [3.09, 5.89, 31.98], [4.55, 4.42, 31.95], [1.6, 4.43, 29.87], [3.05, -0.0, 29.99], [4.54, 4.4, 29.87], [0.13, 5.86, 29.88], [1.61, 1.47, 46.57], [3.08, 2.95, 46.59], [4.55, 1.47, 46.57], [0.15, 2.95, 46.59], [3.08, 2.95, 44.48], [4.55, 1.47, 44.46], [0.15, 2.95, 44.48], [1.61, 1.47, 44.46], [4.55, 1.47, 42.38], [0.15, 2.95, 42.36], [1.62, 1.47, 42.38], [3.08, 2.95, 42.36], [0.15, 2.95, 40.27], [1.62, 1.47, 40.27], [3.08, 2.95, 40.27], [4.55, 1.47, 40.27], [1.62, 1.47, 38.19], [3.09, 2.95, 38.19], [4.55, 1.47, 38.19], [0.16, 2.95, 38.19], [3.09, 2.95, 36.11], [4.56, 1.47, 36.11], [0.16, 2.95, 36.11], [1.63, 1.47, 36.11], [4.57, 1.47, 34.04], [0.17, 2.95, 34.05], [1.63, 1.47, 34.04], [3.1, 2.95, 34.04], [0.15, 2.94, 31.99], [1.63, 1.47, 31.98], [3.09, 2.94, 31.96], [4.56, 1.48, 31.98], [1.53, 1.52, 29.84], [3.06, 2.98, 29.88], [4.46, 1.43, 29.84], [0.12, 2.95, 29.99]], "largest_force_eV_per_A": 0.077}, "notes_on_the_results": {"warnings": ["The slab of RuP₂ carries a field, by which its levels are put 0.24 eV lower at the interface than in its middle. The values are less sure for that.", "Alone, the slab of RuP₂ has states deep in its gap, as a face that isn't fully reconstructed does. Its bare levels, the dipole and the work may therefore be far from a real surface's, and so may the line-up where the crystals hardly bond.", "The joined cell has next to no gap in r²SCAN, so the offsets depend on how the states there are filled."]}, "run_times": ["structure search with the learned potential PET-MAD and D3 (126 atoms): 218 s on 16 vCPUs (AMD EPYC).", "r²SCAN+rVV10 potentials and edges of a bulk crystal in our DFT code, 2 runs (4 to 6 atoms): 6 to 7 s each on 16 vCPUs (AMD EPYC).", "HSE06 band edges of a bulk crystal in our DFT code, 2 runs (4 to 6 atoms): 5 to 9 s each on 16 vCPUs (AMD EPYC).", "r²SCAN+rVV10 relaxation of a slab in our DFT code, 4 runs (54 to 126 atoms): 110 to 4,074 s each on 16 vCPUs (AMD EPYC, Intel Xeon).", "r²SCAN+rVV10 single point of a slab in our DFT code, 3 runs (54 to 126 atoms): 37 to 636 s each on 16 vCPUs (Intel Xeon)."]}